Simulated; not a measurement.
{"material": "A free film of rhombohedral (R3) ZrO2 with (111) faces, 5 layers of cations thick, at its crystal's own lattice, bare", "series": ["A free film of ZrO2 with faces that come from the fluorite cube's {111}, 5 layers of cations thick, at its crystal's own lattice, bare. What changes is the phase and its face.", "A free film of ZrO2, about 1.5 nm thick, at its crystal's own lattice, bare. What changes is the phase and its face.", "A free film of a compound in the phase rhombohedral (R3) with (111) faces, 5 layers of cations thick, at its crystal's own lattice, bare. What changes is the compound."], "method": "Plane-wave PAW r²SCAN+rVV10 in VASP 6.6.1, with static nuclei, on structures that the learned potential PET-MAD proposed.", "no_result": "In r²SCAN+rVV10 the crystal itself doesn't keep this phase, and relaxes to P-43m.", "run_times": ["a crystal's r²SCAN+rVV10 relaxation in VASP, with steps from PET-MAD, 2 runs (12 atoms): 478 to 1,537 s each on 16 vCPUs (AMD EPYC, Intel Xeon)."]}